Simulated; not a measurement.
{"material": "Fm-3m PaN(100) on I4₁/a SrWO₄(001)", "family": "metals on semiconductors and insulators", "design": {"substrate": "SrWO4", "film": "PaN", "fit": 1}, "method": "One abrupt interface between two stoichiometric slabs in vacuum, at 0 K, with the film strained to the substrate. Indices are on the axes of each space group's standard setting. Each crystal was relaxed beforehand in r²SCAN+rVV10 in VASP. The learned potential PET-MAD ranked its faces and endings, and with D3 chose the arrangement, and but for magnetic metals and some other magnets set the film's thinning and inner displacements and each slab's far face, which DFT holds as they are. r²SCAN+rVV10 in our DFT code (PAW, 480 eV, dipole correction) relaxed up to 6 Å on each side of the interface, and the same atoms of each slab alone, for up to three pairs of endings. The values are those of the pair with the highest work of separation less the cost of its two cuts, which is the potential's less what the bare slabs gain in DFT. Band edges are those of the unstrained bulk crystals in HSE06, plus any spin–orbit shift from r²SCAN in VASP, lined up by the atoms' potentials in each slab's middle, and followed to the interface along any field there.", "check_against_measurements": {"summary": "The barriers were compared with published measurements on 249 pairs, whatever face was measured and with a pair's two barriers related by its measured gap, and were 0.45 eV off for electrons and 0.53 for holes (root mean square), with the largest misses on wide gaps. Their differences between two substrates under one metal beat predicting none, though for electrons only narrowly without the gaps of over 5 eV, but those between two metals on one substrate didn't: they were 0.44 eV off against 0.38, though 70% of those measured at 0.2 eV or more had the right sign. The works were compared with those of 62 pairs, mostly from liquid drops on ceramics or glass and then raised by 28% (the median by which the solid metals' calculated surface energies exceed their liquids' measured surface tensions), and were 0.76 J/m² too high on average, most of all on nitrides, SiC and diamond, and their differences were worse than predicting none (1.04 against 0.54 J/m²). The dipole is unchecked. Where two metals' barriers were calculated to differ by 0.65 eV or more, the measured difference was typically a third of that, so a ranking of metals is the calculation's, and may not hold in real contacts. The 25 electron barriers that were calculated at 0.6 eV or less, with 1.5 eV or more for holes, were 0.5 eV too low on average. About a fifth of the library was added after this comparison: most of its magnets, ordered alloys and semimetals, every crystal of over 24 atoms, and those with Pr, Nd or a noble gas. Eleven electron barriers with those metals, seven of them Cr's, were then 0.77 eV off, or 0.43 without Cr on BN, which was 2.2 eV too low. Three more were stopped unfinished.", "properties": {"electron barrier": {"bar": "missed, with an error in a change of substrate of 0.63 eV, against a bar of 0.40 and 1.31 for predicting no change", "least_change_taken_as_resolved": "0.65 eV"}, "hole barrier": {"bar": "missed, with an error in a change of substrate of 0.80 eV, against a bar of 0.40 and 1.71 for predicting no change", "least_change_taken_as_resolved": "0.8 eV"}}, "failed": {"a barrier's change between two metals on one substrate": "an error of 0.44 eV, against a bar of 0.40 and 0.38 for predicting no change", "work of separation": "an error in a change of 1.04 J/m², against a bar of 0.45 and 0.54 for predicting no change"}}, "known_limit": "Against measurements of liquid metals on crystals with a gap, this method's works of separation did worse than predicting no change. They are those of ideal, clean faces, and can be many times the measured ones, above all on diamond, SiC and nitrides. Our DFT code often warns that a k-mesh, which is shifted off Γ, lacks the crystal's symmetry. For 107 bulk crystals with that warning, the HSE06 gaps were within 0.1 eV of VASP's. Its effect on the slabs is untested.", "warnings": ["Nothing tests how far the two crystals would react in time, or whether this interface could be grown. Other faces, endings or oxygen contents can give very different values."], "caution": "Some of these results are doubtful; see the notes after them.", "substrate": {"formula": "SrWO4", "space_group": "I4_1/a", "lattice_lengths_A": [5.406, 5.406, 11.843], "face": "(001)", "cells_in_the_ending": 1, "outer_planes_before_relaxing": "O₂, SrW at 1.0 Å, O₂ at 2.0 Å, O₂ at 3.0 Å", "on_the_relaxed_bare_face": "each element's outermost atom lies at a depth of 0.0 Å for O, 0.9 Å for Sr and 1.0 Å for W", "hse06_gap_eV": 5.95, "r2scan_rvv10_gap_without_spin_orbit_coupling_eV": 4.91, "spin_orbit_coupling_included": true, "bare_ionisation_energy_eV": 8.27, "bare_electron_affinity_eV": 2.32}, "film": {"formula": "PaN", "space_group": "Fm-3m", "lattice_lengths_A": [4.935, 4.935, 4.935], "face": "(100)", "cells_in_the_ending": 1, "outer_planes_before_relaxing": "PaN, PaN at 2.5 Å", "on_the_relaxed_bare_face": "each element's outermost atom lies at a depth of 0.0 Å for N and 0.1 Å for Pa", "note": "The lattice lengths are the unstrained crystal's, and the bare levels the strained film's.", "bare_work_function_eV": 2.83}, "fit": "5 cells of PaN(100) on 2 of SrWO₄(001), with [031] along [110], in 58.5 Å² and 134 atoms; the film is strained by −2.0% and −2.0% in the plane and +1.9% along its normal", "values": {"electron_barrier_eV": 0.58, "hole_barrier_eV": 5.37, "work_of_separation_J_per_m2": 1.34, "shortest_distance_across_A": 2.3, "interface_dipole_eV": -0.08}, "standard_errors": {}, "definitions": {"electron_barrier_eV": "The substrate's conduction edge less the Fermi level.", "hole_barrier_eV": "The Fermi level less the substrate's valence edge.", "work_of_separation_J_per_m2": "The energy to part the interface into two relaxed slabs, with the film still strained.", "shortest_distance_across_A": "The shortest distance between an atom of the substrate and one of the film.", "interface_dipole_eV": "How far joining raises the film's levels against the substrate's, from where a common vacuum level puts them."}, "search": ["the learned potential PET-MAD, with D3's dispersion, relaxed 32 placings, and has a work of separation of 1.72 J/m² for this one", "SrWO₄ ends, before relaxing and in one cell of its face, in O₂, SrW at 1.0 Å, O₂ at 2.0 Å, O₂ at 3.0 Å", "PaN ends, before relaxing and in one cell of its face, in PaN, PaN at 2.5 Å"], "other_endings": [], "bonding": "shortest distance across 2.30 Å (Pa–O, the film's atom first); contacts within 1.17 times their covalent radii and 0.7 Å of both atoms' shortest: Pa–O 8.6 per nm² at 2.30–2.59 Å, N–Sr 1.7 per nm² at 2.94 Å", "structure": {"cell_A": [[5.406, 5.406, 0.0], [-5.406, 5.406, 0.0], [0.0, 0.0, 46.08]], "symbols": "O O Sr W O O O O Sr W O O O O Sr W O O O O Sr W O O O O Sr W O O O O Sr W O O O O Sr W O O O O Sr W O O O O Sr W O O O O Sr W O O O O Sr W O O O O Sr W O O O O Sr W O O O O Sr W O O Pa N Pa N Pa N Pa N Pa N Pa N Pa N Pa N Pa N Pa N Pa N Pa N Pa N Pa N Pa N Pa N Pa N Pa N Pa N Pa N Pa N Pa N Pa N Pa N Pa N", "substrate_atoms": 84, "positions_from_the_learned_potential_A": [[0.85, 4.23, 7.04], [-0.86, 6.59, 7.04], [2.7, 2.7, 7.99], [5.4, 5.41, 8.04], [4.11, 4.53, 8.96], [-4.12, 6.28, 8.96], [1.27, 3.52, 9.95], [-1.27, 7.3, 9.95], [2.7, 5.41, 10.92], [-0.0, 8.11, 10.91], [-0.78, 9.36, 11.91], [0.78, 1.45, 11.91], [-1.93, 6.84, 12.91], [1.93, 3.98, 12.91], [0.0, 0.0, 13.9], [2.7, 2.7, 13.9], [1.43, 1.93, 14.88], [-1.43, 8.89, 14.88], [-1.43, 6.18, 15.87], [1.43, 4.63, 15.87], [-0.0, 2.7, 16.86], [-2.7, 5.41, 16.86], [-3.48, 6.68, 17.84], [3.48, 4.13, 17.84], [0.78, 4.13, 18.83], [-0.78, 6.68, 18.83], [2.7, 2.7, 19.82], [0.0, 0.0, 19.82], [4.13, 4.63, 20.81], [-4.13, 6.18, 20.81], [1.29, 3.48, 21.83], [-1.29, 7.38, 21.86], [2.74, 5.39, 22.83], [0.02, 7.97, 22.91], [-0.74, 9.15, 24.09], [0.72, 1.34, 23.69], [-1.8, 6.72, 24.82], [1.99, 3.89, 24.81], [0.27, 0.49, 25.91], [-2.15, 8.32, 25.61], [-3.25, 7.54, 26.91], [-0.99, 9.22, 26.76], [0.85, 9.64, 7.04], [-0.86, 1.18, 7.04], [2.7, 8.11, 7.99], [-0.0, 5.41, 8.04], [-1.3, 4.53, 8.96], [1.29, 6.28, 8.96], [1.27, 8.92, 9.95], [-1.27, 1.89, 9.95], [-2.71, 5.41, 10.92], [-0.0, 2.7, 10.91], [-0.78, 3.96, 11.91], [0.78, 6.86, 11.91], [3.48, 6.84, 12.91], [-3.48, 3.98, 12.91], [0.0, 5.41, 13.9], [2.7, 8.11, 13.9], [1.43, 7.33, 14.88], [-1.43, 3.48, 14.88], [3.98, 6.18, 15.87], [-3.98, 4.63, 15.87], [-0.0, 8.11, 16.86], [2.7, 5.41, 16.86], [1.93, 6.68, 17.84], [-1.93, 4.13, 17.84], [0.78, 9.54, 18.83], [-0.78, 1.27, 18.83], [2.7, 8.11, 19.82], [0.0, 5.41, 19.82], [-1.27, 4.63, 20.81], [1.27, 6.18, 20.81], [1.34, 8.82, 22.08], [-1.28, 1.86, 21.73], [-2.66, 5.45, 22.71], [-0.02, 2.64, 22.7], [-0.91, 3.82, 23.69], [0.71, 6.56, 23.72], [3.26, 6.62, 25.15], [-2.89, 4.25, 26.63], [-0.18, 4.91, 25.7], [2.63, 7.72, 26.44], [0.94, 6.91, 26.79], [-0.78, 2.51, 26.93], [-0.32, 9.45, 38.97], [2.92, 5.11, 39.04], [2.92, 5.13, 36.54], [-0.32, 9.45, 36.64], [-0.33, 9.46, 34.05], [2.92, 5.14, 34.05], [2.92, 5.14, 31.56], [-0.34, 9.46, 31.5], [-0.39, 9.41, 28.98], [2.89, 5.09, 29.22], [-1.4, 1.88, 38.97], [1.84, 8.35, 39.04], [1.84, 8.38, 36.54], [-1.4, 1.88, 36.64], [-1.41, 1.89, 34.05], [1.84, 8.38, 34.05], [1.85, 8.39, 31.54], [-1.41, 1.91, 31.54], [-1.35, 1.91, 28.95], [1.8, 8.47, 29.25], [1.84, 2.96, 38.97], [-0.32, 4.03, 39.04], [-0.33, 4.05, 36.54], [1.84, 2.96, 36.64], [1.84, 2.97, 34.05], [-0.33, 4.06, 34.05], [-0.33, 4.06, 31.51], [1.82, 2.98, 31.5], [1.82, 2.94, 28.99], [-0.31, 4.21, 29.15], [0.76, 6.21, 38.97], [-1.4, 7.27, 39.04], [-1.41, 7.3, 36.54], [0.76, 6.21, 36.64], [0.75, 6.22, 34.05], [-1.41, 7.3, 34.05], [-1.42, 7.27, 31.54], [0.75, 6.22, 31.49], [0.84, 6.29, 28.93], [-1.41, 7.27, 29.21], [-2.49, 5.13, 38.97], [0.76, 0.79, 39.04], [0.75, 0.81, 36.54], [-2.49, 5.13, 36.64], [-2.49, 5.14, 34.05], [0.75, 0.81, 34.05], [0.76, 0.8, 31.5], [-2.5, 5.14, 31.44], [-2.52, 5.1, 28.8], [-4.66, 6.1, 29.03]], "relaxed_positions_A": [[0.85, 4.23, 7.04], [-0.86, 6.59, 7.04], [2.7, 2.7, 7.99], [5.4, 5.41, 8.04], [4.11, 4.53, 8.96], [-4.12, 6.28, 8.96], [1.27, 3.52, 9.95], [-1.27, 7.3, 9.95], [2.7, 5.41, 10.92], [-0.0, 8.11, 10.91], [-0.78, 9.36, 11.91], [0.78, 1.45, 11.91], [-1.93, 6.84, 12.91], [1.93, 3.98, 12.91], [0.0, 0.0, 13.9], [2.7, 2.7, 13.9], [1.43, 1.93, 14.88], [-1.43, 8.89, 14.88], [-1.43, 6.18, 15.87], [1.43, 4.63, 15.87], [0.0, 2.7, 16.86], [-2.7, 5.41, 16.86], [-3.48, 6.68, 17.84], [3.48, 4.13, 17.84], [0.78, 4.13, 18.83], [-0.78, 6.68, 18.83], [2.7, 2.7, 19.82], [0.0, 0.0, 19.82], [4.13, 4.63, 20.81], [-4.13, 6.18, 20.81], [1.28, 3.49, 21.76], [-1.3, 7.33, 21.77], [2.76, 5.43, 22.86], [0.0, 7.97, 22.81], [-0.74, 9.17, 23.96], [0.74, 1.35, 23.68], [-1.79, 6.78, 24.78], [1.99, 3.93, 24.66], [0.3, 0.53, 25.96], [-2.18, 8.37, 25.56], [-3.36, 7.75, 26.8], [-0.99, 9.28, 26.62], [0.85, 9.64, 7.04], [-0.86, 1.18, 7.04], [2.7, 8.11, 7.99], [-0.0, 5.41, 8.04], [-1.3, 4.53, 8.96], [1.29, 6.28, 8.96], [1.27, 8.92, 9.95], [-1.27, 1.89, 9.95], [-2.71, 5.41, 10.92], [-0.0, 2.7, 10.91], [-0.78, 3.96, 11.91], [0.78, 6.86, 11.91], [3.48, 6.84, 12.91], [-3.48, 3.98, 12.91], [0.0, 5.41, 13.9], [2.7, 8.11, 13.9], [1.43, 7.33, 14.88], [-1.43, 3.48, 14.88], [3.98, 6.18, 15.87], [-3.98, 4.63, 15.87], [0.0, 8.11, 16.86], [2.7, 5.41, 16.86], [1.93, 6.68, 17.84], [-1.93, 4.13, 17.84], [0.78, 9.54, 18.83], [-0.78, 1.27, 18.83], [2.7, 8.11, 19.82], [0.0, 5.41, 19.82], [-1.27, 4.63, 20.81], [1.27, 6.18, 20.81], [1.31, 8.84, 21.95], [-1.24, 1.87, 21.69], [-2.66, 5.43, 22.77], [0.01, 2.65, 22.69], [-0.88, 3.84, 23.68], [0.71, 6.61, 23.66], [3.27, 6.64, 25.0], [-2.93, 4.25, 26.45], [-0.19, 4.87, 25.76], [2.61, 7.74, 26.28], [1.0, 6.86, 26.69], [-0.92, 2.53, 26.81], [-0.34, 9.43, 38.89], [2.91, 5.08, 38.96], [2.9, 5.11, 36.46], [-0.34, 9.43, 36.55], [-0.34, 9.44, 33.97], [2.9, 5.11, 33.97], [2.9, 5.11, 31.51], [-0.34, 9.43, 31.47], [-0.45, 9.38, 28.99], [2.88, 5.08, 29.08], [-1.42, 1.86, 38.89], [1.83, 8.33, 38.96], [1.82, 8.35, 36.46], [-1.42, 1.86, 36.55], [-1.43, 1.87, 33.97], [1.82, 8.35, 33.97], [1.83, 8.36, 31.51], [-1.42, 1.87, 31.51], [-1.36, 1.92, 28.99], [1.77, 8.46, 29.11], [1.82, 2.94, 38.89], [-0.34, 4.0, 38.96], [-0.34, 4.03, 36.46], [1.82, 2.94, 36.55], [1.82, 2.95, 33.97], [-0.34, 4.03, 33.97], [-0.34, 4.04, 31.49], [1.81, 2.95, 31.51], [1.81, 2.91, 29.04], [-0.27, 4.19, 28.98], [0.74, 6.18, 38.89], [-1.42, 7.25, 38.96], [-1.43, 7.27, 36.46], [0.74, 6.18, 36.55], [0.74, 6.19, 33.97], [-1.43, 7.27, 33.97], [-1.43, 7.26, 31.5], [0.74, 6.19, 31.44], [0.81, 6.27, 28.95], [-1.41, 7.16, 29.04], [-2.5, 5.1, 38.89], [0.74, 0.76, 38.96], [0.74, 0.78, 36.46], [-2.5, 5.1, 36.55], [-2.51, 5.11, 33.97], [0.74, 0.79, 33.97], [0.74, 0.78, 31.48], [-2.5, 5.11, 31.4], [-2.54, 5.06, 28.88], [-4.73, 6.06, 28.88]], "largest_force_eV_per_A": 0.038}, "notes_on_the_results": {"warnings": ["The joined cell has rearranged, moving an atom of O in SrWO₄ by 1.8 Å, and another search could end elsewhere."]}, "run_times": ["structure search with the learned potential PET-MAD and D3 (134 atoms): 302 s on 16 vCPUs (Intel Xeon).", "r²SCAN+rVV10 potentials and edges of a bulk crystal in our DFT code (12 atoms): 6 s on 16 vCPUs (AMD EPYC).", "HSE06 band edges of a bulk crystal in our DFT code (12 atoms): 15 s on 16 vCPUs (Intel Xeon).", "r²SCAN+rVV10 relaxation of a slab in our DFT code, 3 runs (50 to 134 atoms): 561 to 4,827 s each on 16 vCPUs (Intel Xeon).", "r²SCAN+rVV10 single point of a slab in our DFT code, 2 runs (50 to 134 atoms): 234 to 4,441 s each on 16 vCPUs (Intel Xeon).", "r²SCAN+rVV10 relaxation of a slab in our DFT code (84 atoms): 61 s on 16 vCPUs (AMD EPYC).", "r²SCAN+rVV10 single point of a slab in our DFT code (84 atoms): 85 s on 16 vCPUs (Intel Xeon)."]}